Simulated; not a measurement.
{"formula": "PdAu2Ga6", "space_group": "Immm", "property": "plasma frequency and Fermi velocity", "method": {"name": "r²SCAN", "program": "The DFT code and BoltzTraP2 26.3.1", "known_error": "In our tests on 28 metals, its plasma frequencies missed the measured ones by 13% in the median and were mostly too high, most of all in the magnets Fe and FeSn, at 1.7 and 2.6 times the measured."}, "notes": ["BoltzTraP2 interpolated the bands from 12926 irreducible k-points. The sums over the Fermi surface are at 300 K, without spin–orbit coupling. The plasma frequency is Drude's, unscreened. All electrons are taken to have one mean free path λ, which isn't calculated. Correlations that make electrons heavier are left out."], "structure": {"cell": {"a": 4.261, "b": 6.058, "c": 12.808}, "sites": [["Pd", "2a", 0, 0, 0], ["Au", "4i", 0, 0, 0.3338], ["Ga", "4h", 0, 0.2615, 0.5], ["Ga", "8l", 0, 0.244, 0.1624]], "relaxed_in": "r²SCAN", "starting_structure": "a guess, made by putting other elements into another crystal's structure, and relaxing or resizing it with learned potentials"}, "values": {"plasma_frequency_eV": 7.4, "rms_fermi_velocity_1e5_m_per_s": 10.1, "resistivity_times_mean_free_path_1e-16_ohm_m2": 10.4, "lowest_plasma_frequency_eV": 7.27, "highest_plasma_frequency_eV": 7.59, "resistivity_times_mean_free_path_along_best_axis_1e-16_ohm_m2": 9.86, "resistivity_times_mean_free_path_along_worst_axis_1e-16_ohm_m2": 10.8}, "ground_state": {"method": "r²SCAN", "program": "dft", "energy_above_hull_meV_per_atom": 0, "magnetic_order": "none"}, "notes_on_the_results": {"notes": ["The plasma frequency is 7.59 eV along a, 7.32 along b and 7.27 along c, with a root mean square of 7.40. On their own k-mesh, these sums have 0.37 states per eV and atom at the Fermi level.", "The resistivity times λ is 9.86 × 10⁻¹⁶ Ω m² along a, 10.6 along b and 10.8 along c, with a harmonic mean of 10.4."]}, "run_times": {"this_property": ["r²SCAN single point with band energies (9 atoms, 243 k-points, bands at 93 k-points): 23 s on 4 vCPUs (AMD EPYC).", "r²SCAN single point with band energies, 20 runs (9 atoms, 243 k-points): from 13 s (bands at 210 k-points) to 38 s (bands at 1,455 k-points) on 16 vCPUs (AMD EPYC), summing to 8.6 min.", "BoltzTraP2, band interpolation and Boltzmann transport, 4 runs (9 atoms, 9 bands): from 13 s (210 irreducible k-points) to 23 s (1,455 irreducible k-points) on 4 vCPUs (AMD EPYC), summing to 68 s.", "BoltzTraP2, band interpolation and Boltzmann transport, 2 runs (9 atoms, 9 bands): 66 s (4,232 irreducible k-points) and 9.2 min (12,926 irreducible k-points) on 32 vCPUs.", "Together these used 7.9 vCPU-hours."]}}